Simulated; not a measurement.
{"series": "Guests at the (10-12)[1-210] symmetric tilt boundary of Ti (hcp)", "what_changes": "the guest", "about": "These values are gathered from the members' own records, and the series may have further members that aren't given here. A pair of members is compared in the methods that have both. The methods disagree on it if two put it in opposite orders, each by more than any stated margin, and it's otherwise too close to tell if one is within that margin. Signs are counted likewise. A percentage is null where the mean size is within the margin. Agreement between methods doesn't show that they're right.", "quantities": [{"quantity": "segregation energy, in eV: the guest's lowest form at the boundary less its lowest in the bulk, so negative where it's bound", "methods_and_checks": ["r²SCAN relaxations, from a learned potential's search, with the other methods as single points on those structures, scaled to their own lattices. They're at 0 K, with one guest in a small periodic cell. In our tests on 14 cases in metals, twice the area moved the lowest segregation energy by 0.04 eV on average (6% of the mean size, and at most 0.20 eV), and the change in the work of separation by 0.05 eV on average (5% of the mean size, and at most 0.39 eV). Harder searches on other potentials found a form over 0.05 eV lower, in the bulk or at the boundary, in none of 40 random cases, and on the faces in 1 of 40. This sort missed its lab check, of segregation energies in metals. Differences between guests' enthalpies in one metal were off by 0.43 eV, or 139% of their measured size. The median of three of our higher-energy boundaries stood for a polycrystal. Ours is the lowest site's energy at 0 K, while a measurement is made hot, and averages over many sites."], "members": [{"member": "O", "note": "In r²SCAN, at the boundary, the cell without the guest is magnetic, which may be an artefact.", "r²SCAN": -0.1, "PBEsol": -0.08, "RPBE": -0.09}, {"member": "Cd", "note": "In r²SCAN, at the boundary, the cell without the guest is magnetic, which may be an artefact.", "r²SCAN": -0.14, "PBEsol": -0.13, "RPBE": -0.13}], "agreement": {"margin": 0.05, "all methods": {"on_each_member's_sign": {"agree": 2, "disagree": 0}, "on_each_pair's_order": {"agree": 0, "disagree": 0, "too_close_to_tell": 1}}, "PBEsol against r²SCAN": {"on_each_member's_sign": {"agree": 2, "disagree": 0}, "on_each_pair's_order": {"agree": 0, "disagree": 0, "too_close_to_tell": 1}, "mean_difference": 0.015, "mean_absolute_difference_as_percent_of_the_mean_size": 12.5, "mean_absolute_difference_in_changes_between_members_as_percent_of_their_mean_size": null}, "RPBE against r²SCAN": {"on_each_member's_sign": {"agree": 2, "disagree": 0}, "on_each_pair's_order": {"agree": 0, "disagree": 0, "too_close_to_tell": 1}, "mean_difference": 0.01, "mean_absolute_difference_as_percent_of_the_mean_size": 8.3, "mean_absolute_difference_in_changes_between_members_as_percent_of_their_mean_size": null}}}, {"quantity": "change in the ideal work of separation, in eV for each guest, when the boundary is parted into two free faces, with the guest in its lowest form on or just under either face", "methods_and_checks": ["r²SCAN relaxations, from a learned potential's search, with the other methods as single points on those structures, scaled to their own lattices. They're at 0 K, with one guest in a small periodic cell. In our tests on 14 cases in metals, twice the area moved the lowest segregation energy by 0.04 eV on average (6% of the mean size, and at most 0.20 eV), and the change in the work of separation by 0.05 eV on average (5% of the mean size, and at most 0.39 eV). Harder searches on other potentials found a form over 0.05 eV lower, in the bulk or at the boundary, in none of 40 random cases, and on the faces in 1 of 40. This sort passed its lab check, of the sign of a guest's effect on cohesion in metals. Most of those measurements are loose, and the size of the change is unchecked."], "members": [{"member": "O", "note": "In r²SCAN, at the boundary, the cell without the guest is magnetic, which may be an artefact. In r²SCAN, PBEsol and RPBE, on the faces, the cell without the guest is magnetic, which may be an artefact.", "r²SCAN": 0.04, "PBEsol": -0.07, "RPBE": -0.12}, {"member": "Cd", "note": "In r²SCAN, at the boundary, the cell without the guest is magnetic, which may be an artefact. In r²SCAN, PBEsol and RPBE, on the faces, the cell without the guest is magnetic, which may be an artefact.", "r²SCAN": -0.77, "PBEsol": -0.79, "RPBE": -0.9}], "agreement": {"margin": 0.05, "all methods": {"on_each_member's_sign": {"agree": 1, "disagree": 0, "too_close_to_tell": 1}, "on_each_pair's_order": {"agree": 1, "disagree": 0}}, "PBEsol against r²SCAN": {"on_each_member's_sign": {"agree": 1, "disagree": 0, "too_close_to_tell": 1}, "on_each_pair's_order": {"agree": 1, "disagree": 0}, "mean_difference": -0.065, "mean_absolute_difference_as_percent_of_the_mean_size": 16.0, "mean_absolute_difference_in_changes_between_members_as_percent_of_their_mean_size": 11.1}, "RPBE against r²SCAN": {"on_each_member's_sign": {"agree": 1, "disagree": 0, "too_close_to_tell": 1}, "on_each_pair's_order": {"agree": 1, "disagree": 0}, "mean_difference": -0.145, "mean_absolute_difference_as_percent_of_the_mean_size": 35.8, "mean_absolute_difference_in_changes_between_members_as_percent_of_their_mean_size": 3.7}}}]}